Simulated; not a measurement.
{"property": "cleavage with guests", "host": "Mo", "host_structure": "bcc", "plane": "(1 0 0)", "guest": "N between sites", "coverage": "2.52 per nm², which is 1 in 4 of the plane's own cells", "series": ["The cleavage of bcc Mo on (1 0 0), with guests between sites, 1 in 4 cells", "The cleavage of bcc Mo on (1 0 0), with N between sites"], "definition": "The guests lie in an ordered sheet at the cut. The work of separation is the energy to part the crystal at a cut, per unit area, and so is the sum of the two new faces' energies. The rigid one moves the two sides apart with no atom relaxed, and the traction is its slope with the opening. The relaxed work's change for each guest is the guest's energy on the new face less that in the crystal, which is the segregation energy in Rice and Wang's theory of embrittlement. A negative one weakens the crystal. The number of guests is fixed, as in a fast fracture, and every cell is neutral. The relaxed work takes them from their lowest form in the crystal to their lowest on a face, and the rigid one parts the crystal as it has relaxed around them. The rigid values are those of one cut. The cut one layer further along, or one that leaves the guests on the other half, can be weaker. Other defects of the same atoms in the crystal, such as a guest on a host atom's site, with that atom pushed out, weren't searched, and may be lower. The z axis is the plane's normal, so a slab's upper face is (1 0 0).", "method": "r²SCAN in VASP 6.6.1 (a patched build), on 40 sites that are 15.8 Å thick, in a cell of 6.30 × 6.30 Å, with about 12.5 Å of vacuum once they're apart. The learned potential PET-MAD ranked the plane's cuts, of which r²SCAN's lowest was taken, and searched the clean faces for a reconstruction in this cell. It then relaxed the guest from a grid over the faces and from just under them, and from the crystal's empty spheres near the cut, in 147 relaxations. r²SCAN relaxed the lowest forms, and every value and structure here is DFT's. In the crystal the plane's lattice and the cell's lean were held, and its height relaxed on the coarser mesh, so the traction at no opening isn't quite zero. Moments were tried with the guest in the crystal and on a face. In the guest's relaxations, the host's own atoms were given moments only on a face whose clean form has some. Proposed forms in which a layer peels off, or a whole dense plane of a clean face slides onto other sites, were left out, since in a metastable crystal they begin another phase. The slab's middle, with 8 of its atoms, was held as in the crystal. The rest was relaxed on 18 k-points, and the energy is on 49 k-points, with Methfessel–Paxton smearing of 0.16 eV and, where its faces differ, a dipole correction. A relaxation had that only if the slab has a gap and its two vacuum levels differ by over 1 eV. The closed cell has the same points in the plane, and its cut was opened by lengthening its third vector, with fewer points along that as it opens, which can move the curve's tail by up to 3% of the work. All values are from plane waves to 600 eV and the PAW datasets Mo_sv_GW and N_GW_new. Stresses were corrected for the basis's Pulay stress. Moments, parallel on each face, were tried on any d elements among the atoms that lose bonds. A magnetic state is given if it's over 4 meV lower, so where moments are just setting in, a traction can be too high by a few per cent of the peak. PBEsol, RPBE and r²SCAN+rVV10 repeated the key energies, and the traction at r²SCAN's peak, as single points on its structures, strained to their own lattices, but for r²SCAN+rVV10, which is on r²SCAN's. The other functionals had the starting moments of r²SCAN's magnetic states, and tried no others. Bader's charges are from critic2. Neighbours are listed out to 3.33 Å, or to 1.22 times the nearest one's distance if that is more, and gaps are those on the k-mesh. There is no spin–orbit coupling, zero-point motion or temperature.", "known_errors": "Values of this sort haven't been checked against measurements. In a few tests, a finer k-mesh, a thicker slab or single points in a second code, our DFT code, moved a guest's change in the relaxed work by about 0.01 eV, or under 1% of its cell's work. A harder search of 9 random cases moved none by over 0.01 eV. Those forms are included, but a face, or a guest on a site, may have a lower one too. The changes in the rigid work and the traction depend far more on the guest's form, and on how it lies to the cut: with N in AlN, two equally low forms give the first as 0.0 and −1.0 eV. ", "doubts": ["Some of these results are doubtful; see the notes after them."], "change_in_the_relaxed_work_eV_per_guest": {"r2SCAN": -2.75, "PBEsol": -2.8, "RPBE": -2.69, "r2SCAN+rVV10": -2.78}, "agreement_on_that_change": "The methods agree on the sign. They span 0.11 eV, or 4% of their mean size.", "change_in_the_relaxed_work_percent": {"r2SCAN": -16.3, "PBEsol": -16.2, "RPBE": -17.9, "r2SCAN+rVV10": -15.0}, "change_in_the_rigid_work_eV_per_guest": {"r2SCAN": -2.04, "PBEsol": -1.97, "RPBE": -1.94, "r2SCAN+rVV10": -2.06}, "change_in_the_peak_traction_percent": {"r2SCAN": -7.9, "PBEsol": -6.5, "RPBE": -7.9, "r2SCAN+rVV10": -7.6}, "agreement_on_the_traction's_change": "The methods agree on the sign. They span 1.4 percentage points, or 19% of their mean size.", "relaxed_work_of_separation_J_per_m2": {"with_guests": {"r2SCAN": 5.7, "PBEsol": 5.94, "RPBE": 4.89, "r2SCAN+rVV10": 6.36}, "clean": {"r2SCAN": 6.81, "PBEsol": 7.08, "RPBE": 5.96, "r2SCAN+rVV10": 7.48}}, "peak_traction_GPa": {"with_guests": {"r2SCAN": 39.5, "PBEsol": 39.4, "RPBE": 34.2, "r2SCAN+rVV10": 41.2}, "clean": {"r2SCAN": 42.9, "PBEsol": 42.2, "RPBE": 37.1, "r2SCAN+rVV10": 44.6}}, "cut": {"bonds_broken_in_the_cell": "16 Mo–Mo of 2.73 Å, 8 Mo–Mo of 3.15 Å", "outermost_atoms": "4 Mo on both faces", "gap_between_its_atomic_planes_ang": 1.58}, "perfect_crystal_r2SCAN": {"space_group": "Im-3m (229)", "conventional_cell_to_which_the_indices_refer": {"a_ang": 3.151}, "atoms": [{"element": "Mo", "neighbours_ang": "8 Mo at 2.729, 6 Mo at 3.151", "bader_charge_e": 0.0}]}, "guest_in_the_crystal_r2SCAN": {"distance_from_the_cut's_middle_ang": 0.82, "neighbours_ang": "2 Mo at 1.952, 4 Mo at 2.192", "bader_charge_e": -1.53, "expansion_along_the_normal_ang": 0.23, "starts_on_the_coarser_mesh": [{"start": "one of the search's", "ended": "as the one given"}, {"start": "a shake of the best", "energy_eV": 0.0}], "structure": {"cell_ang": [[6.303, 0.0, 0.0], [0.0, 6.303, 0.0], [0.0, 0.0, 15.99]], "atoms_ang": ["Mo 1.554 -1.572 0.850", "Mo 3.116 -3.161 2.450", "Mo 4.705 -4.723 4.037", "Mo 6.286 -6.294 5.617", "Mo 7.857 -7.875 7.196", "Mo 9.427 -9.456 8.774", "Mo 11.008 -11.026 10.354", "Mo 12.597 -12.588 11.941", "Mo 14.159 -14.178 13.541", "Mo 15.761 -15.727 15.190", "Mo 1.554 1.579 0.769", "Mo 3.116 0.017 2.450", "Mo 4.705 -1.572 4.107", "Mo 6.286 -3.153 5.617", "Mo 7.857 -4.723 7.196", "Mo 9.427 -6.294 8.774", "Mo 11.008 -7.875 10.284", "Mo 12.597 -9.464 11.941", "Mo 14.159 -11.026 13.623", "Mo 15.761 -12.628 15.190", "Mo 4.705 -1.572 1.153", "Mo 6.295 -3.161 2.450", "Mo 7.857 -4.723 4.009", "Mo 9.427 -6.294 5.617", "Mo 11.008 -7.875 7.196", "Mo 12.589 -9.456 8.774", "Mo 14.159 -11.026 10.383", "Mo 15.721 -12.588 11.941", "Mo 17.311 -14.178 13.238", "Mo 18.861 -15.727 15.190", "Mo 4.705 1.579 0.850", "Mo 6.295 0.017 2.450", "Mo 7.857 -1.572 4.037", "Mo 9.427 -3.153 5.617", "Mo 11.008 -4.723 7.196", "Mo 12.589 -6.294 8.774", "Mo 14.159 -7.875 10.354", "Mo 15.721 -9.464 11.941", "Mo 17.311 -11.026 13.541", "Mo 18.861 -12.628 15.190", "N 4.705 -7.875 15.190"]}}, "guest_on_a_face_r2SCAN": {"face": "upper", "height_over_the_host's_outermost_atom_ang": 0.53, "neighbours_ang": "1 Mo at 2.115, 4 Mo at 2.185", "bader_charge_e": -1.43, "work_function_eV": {"upper_face": 3.81, "lower_face": 3.97}, "starts_on_the_coarser_mesh": [{"start": "one of the search's", "ended": "as the one given"}, {"start": "a shake of the best", "energy_eV": 0.0}], "structure": {"cell_ang": [[6.303, 0.0, 0.0], [0.0, 6.303, 0.0], [0.0, 0.0, 26.7]], "atoms_ang": ["Mo 1.752 -1.403 6.366", "Mo 3.144 -3.159 7.795", "Mo 4.733 -4.721 9.411", "Mo 6.304 -6.301 10.957", "Mo 7.878 -7.878 12.553", "Mo 9.454 -9.454 14.128", "Mo 11.028 -11.032 15.741", "Mo 12.580 -12.631 17.274", "Mo 14.180 -14.182 18.944", "Mo 15.675 -15.839 20.335", "Mo 1.407 1.407 6.367", "Mo 3.162 0.012 7.796", "Mo 4.727 -1.576 9.409", "Mo 6.305 -3.148 10.959", "Mo 7.878 -4.727 12.553", "Mo 9.454 -6.303 14.128", "Mo 11.029 -7.880 15.707", "Mo 12.580 -9.430 17.275", "Mo 14.178 -11.034 18.750", "Mo 15.680 -12.531 20.337", "Mo 4.557 -1.746 6.368", "Mo 6.315 -3.140 7.796", "Mo 7.879 -4.726 9.412", "Mo 9.457 -6.301 10.959", "Mo 11.030 -7.878 12.553", "Mo 12.606 -9.454 14.128", "Mo 14.180 -11.031 15.711", "Mo 15.781 -12.631 17.275", "Mo 17.329 -14.185 18.931", "Mo 18.983 -15.834 20.337", "Mo 4.899 1.752 6.366", "Mo 6.297 -0.006 7.795", "Mo 7.884 -1.570 9.411", "Mo 9.456 -3.149 10.958", "Mo 11.030 -4.727 12.553", "Mo 12.606 -6.303 14.128", "Mo 14.179 -7.881 15.741", "Mo 15.780 -9.431 17.275", "Mo 17.332 -11.032 18.944", "Mo 18.981 -12.532 20.339", "N 1.572 1.572 20.866"]}}, "clean_slab_r2SCAN": {"work_function_eV": 3.97, "largest_move_from_the_crystal's_sites_ang": 0.27, "gain_over_the_plane's_own_cell_by_reconstructing_J_per_m2": 0.15}, "rigid_opening_with_guests_r2SCAN": {"columns": ["opening_ang", "energy_J_per_m2", "traction_GPa", "largest_moment_muB"], "rows": ["0 | 0.0 | 0.12 | –", "0.25 | 0.441 | 30.9 | –", "0.45 | 1.149 | 38.5 | –", "0.57 | 1.619 | 39.5 | –", "0.65 | 1.935 | 39.1 | –", "0.9 | 2.87 | 35.2 | –", "1.4 | 4.379 | 24.8 | –", "2.2 | 5.745 | 11.1 | 0.75", "apart | 6.749 | – | 0.7"]}, "rigid_opening_clean_r2SCAN": {"columns": ["opening_ang", "energy_J_per_m2", "traction_GPa", "largest_moment_muB"], "rows": ["0 | 0.0 | -0.46 | –", "0.25 | 0.418 | 31.0 | –", "0.45 | 1.153 | 40.9 | –", "0.65 | 2.0 | 42.9 | –", "0.9 | 3.052 | 40.6 | –", "1.4 | 4.792 | 29.3 | –", "2.2 | 6.391 | 12.4 | 0.62", "apart | 7.573 | – | 0.74"]}, "notes_on_the_results": {"doubts": ["From either of two starts, a single point for PBEsol's value kept under half the moments of the state that it repeats, so it may be another magnetic state's.", "From either of two starts, a single point for RPBE's value kept under half the moments of the state that it repeats, so it may be another magnetic state's.", "r²SCAN gave the host's atoms at the faces moments of up to 0.74 μB, though the crystal isn't a magnet. It tends to overstate metals' magnetism."]}, "run_times": ["r²SCAN relaxation of the crystal, in VASP (1 atoms): 178 s on 16 vCPUs (AMD EPYC).", "a search of cuts and their faces on the learned potential PET-MAD (10 atoms): 68 s on 16 vCPUs (Intel Xeon).", "r²SCAN relaxation of a slab, in VASP (10 atoms): 504 s on 16 vCPUs (AMD EPYC).", "r²SCAN trial of moments, in VASP (10 atoms): 2,384 s on 16 vCPUs (AMD EPYC).", "r²SCAN relaxation of a slab, from a shake, in VASP (10 atoms): 1,091 s on 16 vCPUs (AMD EPYC).", "a search of faces in a wider cell on the learned potential PET-MAD (40 atoms): 252 s on 16 vCPUs (Intel Xeon).", "r²SCAN relaxation of a slab, in VASP, 3 runs (40 to 41 atoms): 1,081 to 6,232 s each on 32 vCPUs (AMD EPYC, Intel Xeon).", "r²SCAN trial of moments, in VASP, 3 runs (40 to 41 atoms): 2,308 to 6,161 s each on 32 vCPUs (AMD EPYC, Intel Xeon).", "r²SCAN relaxation of a slab, from a shake, in VASP, 2 runs (40 to 41 atoms): 6,433 to 7,191 s each on 32 vCPUs (AMD EPYC).", "a search of a guest's sites on the learned potential PET-MAD (40 atoms): 79 s on 16 vCPUs (AMD EPYC).", "r²SCAN single point of the closed cell, in VASP, 3 runs (40 to 41 atoms): 1,000 to 1,833 s each on 32 vCPUs (AMD EPYC).", "r²SCAN single point of a slab, in VASP, 5 runs (40 to 41 atoms): 3,921 to 9,713 s each on 32 vCPUs (AMD EPYC, Intel Xeon).", "r²SCAN single point of a partly opened cut, in VASP, 13 runs (40 to 41 atoms): 1,356 to 8,650 s each on 32 vCPUs (AMD EPYC, Intel Xeon).", "PBEsol relaxation of the crystal, in VASP (1 atoms): 78 s on 16 vCPUs (AMD EPYC).", "PBEsol single point of the closed cell, in VASP, 2 runs (40 to 41 atoms): 855 to 1,098 s each on 32 vCPUs (AMD EPYC, Intel Xeon).", "PBEsol single point of a slab, in VASP, 6 runs (40 to 41 atoms): 1,725 to 4,292 s each on 32 vCPUs (AMD EPYC).", "PBEsol single point of a partly opened cut, in VASP, 2 runs (40 to 41 atoms): 907 to 1,229 s each on 32 vCPUs (AMD EPYC, Intel Xeon).", "RPBE relaxation of the crystal, in VASP (1 atoms): 36 s on 16 vCPUs (AMD EPYC).", "RPBE single point of the closed cell, in VASP, 2 runs (40 to 41 atoms): 868 to 942 s each on 32 vCPUs (AMD EPYC, Intel Xeon).", "RPBE single point of a slab, in VASP, 6 runs (40 to 41 atoms): 1,467 to 5,754 s each on 32 vCPUs (AMD EPYC, Intel Xeon).", "RPBE single point of a partly opened cut, in VASP, 2 runs (40 to 41 atoms): 847 to 1,258 s each on 32 vCPUs (AMD EPYC, Intel Xeon).", "r²SCAN+rVV10 single point of the closed cell, in VASP, 2 runs (40 to 41 atoms): 1,224 to 1,442 s each on 32 vCPUs (AMD EPYC).", "r²SCAN+rVV10 single point of a slab, in VASP, 4 runs (40 to 41 atoms): 1,966 to 11,752 s each on 32 vCPUs (AMD EPYC, Intel Xeon).", "r²SCAN+rVV10 single point of a partly opened cut, in VASP, 2 runs (40 to 41 atoms): 1,274 to 1,623 s each on 32 vCPUs (AMD EPYC).", "a search of a guest's sites under the faces on the learned potential PET-MAD, 2 runs (40 atoms): 44 to 45 s each on 16 vCPUs (Intel Xeon).", "a search of a guest's sites in the crystal on the learned potential PET-MAD (40 atoms): 96 s on 16 vCPUs (Intel Xeon).", "r²SCAN relaxation of the crystal with its guest, in VASP (41 atoms): 2,985 s on 32 vCPUs (AMD EPYC).", "r²SCAN relaxation of the crystal with its guest, from a shake, in VASP (41 atoms): 7,784 s on 32 vCPUs (AMD EPYC)."]}